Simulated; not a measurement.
{"property": "nucleation of a metal on a surface: a small cluster, flat against heaped", "metal": "Cu", "atoms": 4, "substrate": "β-Si₃N₄(10-10) with 4.5 NH₂ and 4.5 NH per nm²", "series": ["Cu clusters on β-Si₃N₄(10-10) with 4.5 NH₂ and 4.5 NH per nm², by the number of atoms", "Clusters of 4 atoms on β-Si₃N₄(10-10) with 4.5 NH₂ and 4.5 NH per nm², by the metal", "Clusters of 4 Cu atoms, by the substrate"], "slab": "The slab was cut from the bulk crystal, with six planes of Si. Its lowest layers are held at the bulk's places, and their cut bonds are capped with H. Its top was annealed with the learned potential PET-MAD-S 1.6, and r²SCAN+rVV10 then chose among several forms. Its cell has 120 atoms.", "method": "Plane-wave PAW DFT, with a dipole correction, a 2×2 k-mesh and 0.03 eV of Gaussian smearing, from which the energies are extrapolated to none. r²SCAN+rVV10 (cutoff 510 eV) chose the structures. PBEsol (510 eV) and rev-vdW-DF2 (510 eV) relaxed those again wherever they give a value, with no wider search. All are on r²SCAN+rVV10's lattice. HSE06+D3(BJ) (510 eV) gives single points on r²SCAN+rVV10's structures. In the DFT code each final energy had a search for lower electronic states with collinear spins, which doesn't try every magnetic order. There is no spin–orbit, zero-point or thermal term, and no vibrations were calculated. The free atom is in each method's lowest state, which needn't be the real atom's.", "search": "The learned potentials PET-MAD-S v1.6.0 and PET-OMat-S v1.0.0 (with D3) and a third one relaxed 470 random, grown and altered starts, and any that split or came within 4.3 Å of its periodic image was dropped. r²SCAN+rVV10 at 450 eV on a 1×1 k-mesh shifted off Γ began to relax 18 of their low structures, and went on with 8, of which 4 had the full settings. A potential also chose some of the relaxations' steps, but every structure here ends on DFT's own forces (at most 0.06 eV/Å, or 0.08 in the other relaxed methods).", "definitions": "A cluster is heaped if an atom sits on top of others, or stands over 1.2 Å above one and clearly further from the slab, so an upright one counts. Any other is called flat, and can be tilted, puckered or even three-dimensional. Either may be a saddle. One under which a bond of the slab has parted counts apart, as reacted. Reactions, alloying and defects weren't searched for. But for their difference, the energies are of the lower of flat and heaped, and a positive binding is a gain.", "known_errors": "This method missed our own marks against measurements. In r²SCAN+rVV10, dimers' binding on metals had a median error of 47% (0.09 eV; always guessing the measured median gives 34%), too strong in 6 of 14, with the right sign in 10 of 11 changes over 0.1 eV. Lone atoms' binding, nearly all on metals, had a median error of 26% (0.53 eV; always guessing the measured median gives 15%), too strong in 21 of 26, with the right sign in 48 of 62 changes over 0.1 eV. Whether the flat cluster of six is the lower gave the observed wetting in 50 of 59 pairs, and wrongly said 'wets' in 9 and 'does not wet' in 0, while guessing that metals alone are wetted gets 50. No nitride, silica or passivated face was among these. A search of twice the effort from another seed, on 25 random pairs of this sort, ended over 0.1 eV lower for 8 of 129 structures and as much higher for 1 (by at most 1.2 eV, or 11% of that one's binding against free atoms). It found 6 forms that the first hadn't, and missed 3. With a denser mesh (and a metal one layer thicker) or a wider sheet, the binding per atom of 12 clusters of four against free atoms moved by at most 0.09 eV (2%). Heaped less flat moved by at most 0.11 eV (10% of its mean size), but for one case whose new search missed the lowest heap, by 2.0 eV.", "doubts": ["Some of these results are doubtful; see the notes after them."], "note": "Its heaped form reaches 1.0 Å deeper than the flat one, into the surface or a hollow of it, and so isn't a mound on top.", "energies_eV": {"heaped less flat, for the whole cluster (positive if flat is lower)": {"r²SCAN+rVV10": 0.08, "PBEsol": 0.02, "rev-vdW-DF2": 0.14, "HSE06+D3(BJ)": 0.07}, "binding per atom, against lone adatoms": {"r²SCAN+rVV10": 1.2, "PBEsol": 1.31, "rev-vdW-DF2": 1.21, "HSE06+D3(BJ)": 1.14}, "binding of the last atom, against a lone adatom": {"r²SCAN+rVV10": 1.69, "PBEsol": 1.78, "rev-vdW-DF2": 1.81}, "energy per atom over the bulk metal": {"r²SCAN+rVV10": 1.67, "PBEsol": 1.63, "rev-vdW-DF2": 1.36}, "binding per atom, against free atoms": {"r²SCAN+rVV10": 2.47, "PBEsol": 2.45, "rev-vdW-DF2": 2.23, "HSE06+D3(BJ)": 2.13}, "binding against two clusters, of 2 and 2 atoms": {"r²SCAN+rVV10": 0.91, "PBEsol": 0.86, "rev-vdW-DF2": 0.84, "HSE06+D3(BJ)": 0.82}}, "agreement_on_the_sign": {"heaped less flat, for the whole cluster (positive if flat is lower)": "too close to tell, as a value is within 0.05 eV of zero", "binding per atom, against lone adatoms": "all 4 methods agree"}, "structures_in_r²SCAN+rVV10": {"surface_cell_ang": [[11.56, 0.0], [-1.57, 11.45]], "flat": {"shape": "planar", "raised_atoms": 0, "distances_between_neighbours_ang": [2.34, 2.34, 2.35, 2.35, 2.54], "each_atom's_nearest_in_the_slab_ang": ["H 2.32", "N 2.05", "H 2.32", "N 2.08"], "heights_over_the_clean_slab's_highest_atom_but_H_ang": [0.98, 0.41, 0.99, 0.37], "largest_move_of_a_slab_atom_but_H_ang": 0.73, "bader_charge_e": -0.06, "atoms'_Hirshfeld_moments_muB": [0.0, 0.0, 0.0, 0.0], "moment_of_the_cell_muB": 0.0, "highest_filled_and_lowest_empty_level_on_the_mesh_from_the_vacuum_eV": [-4.0, -2.24], "binding_within_the_cluster_lifted_off_and_frozen_eV": 6.4, "binding_of_that_frozen_cluster_to_the_slab_eV": 3.49, "distance_to_its_periodic_image_ang": 9.1, "atoms_from_its_middle_ang": ["Cu -1.41 1.24 0.29", "Cu -0.84 -0.96 -0.28", "Cu 1.42 -1.23 0.30", "Cu 0.83 0.95 -0.32"], "nearest_slab_atoms_ang": ["N -2.17 -2.48 -0.64", "N 2.17 2.50 -0.66", "H -1.29 0.78 -1.97", "H 0.98 -1.20 -1.98", "H 1.76 3.32 -0.21", "H 3.04 2.23 -0.20", "H -1.80 -3.33 -0.22", "H -3.06 -2.23 -0.21", "H 3.86 0.11 -0.31", "H -0.46 3.87 -0.31", "N 1.48 1.74 -3.18", "H -3.20 2.43 -2.00", "Si -2.40 -2.73 -2.39", "H 2.92 -2.92 -1.97", "N 0.99 -1.06 -2.99", "Si 2.49 2.88 -2.39", "H 0.09 -4.22 -0.14", "N -1.21 0.87 -2.99", "H -4.19 -0.48 -0.14"]}, "heaped": {"shape": "planar", "raised_atoms": 2, "distances_between_neighbours_ang": [2.27, 2.29, 2.32, 2.35], "each_atom's_nearest_in_the_slab_ang": ["N 1.95", "N 2.01", "H 2.35", "H 2.40, H 2.47"], "heights_over_the_clean_slab's_highest_atom_but_H_ang": [0.65, -0.66, 0.9, 1.03], "largest_move_of_a_slab_atom_but_H_ang": 0.37, "bader_charge_e": -0.09, "atoms'_Hirshfeld_moments_muB": [0.0, 0.0, 0.0, 0.0], "moment_of_the_cell_muB": 0.0, "highest_filled_and_lowest_empty_level_on_the_mesh_from_the_vacuum_eV": [-4.19, -1.96], "binding_within_the_cluster_lifted_off_and_frozen_eV": 6.2, "binding_of_that_frozen_cluster_to_the_slab_eV": 3.61, "distance_to_its_periodic_image_ang": 7.4, "atoms_from_its_middle_ang": ["Cu -1.85 -0.36 0.17", "Cu -0.94 1.25 -1.14", "Cu 0.40 0.12 0.42", "Cu 2.39 -1.02 0.55"], "nearest_slab_atoms_ang": ["N -3.21 -1.63 -0.42", "N -1.87 2.14 -2.68", "H 0.68 -0.22 -1.89", "N 0.34 0.20 -2.76", "H 2.37 -1.74 -1.75", "H -2.60 2.70 -2.22", "H 3.28 1.17 -0.16", "H -2.95 -2.56 -0.08", "H -4.15 -1.34 -0.11", "H -0.73 -2.77 0.04", "Si -3.11 -1.55 -2.18", "H 5.19 -0.08 -0.13", "N 0.85 2.97 -2.93", "Si -0.78 3.33 -3.38", "Si -2.77 1.03 -3.71", "Si 1.40 1.39 -3.39", "N -1.49 -1.91 -2.67", "H 1.67 3.10 -0.10", "N -1.19 -3.53 -0.47", "H -4.97 0.74 0.12", "Si -0.58 -0.89 -3.73", "N 2.51 -1.73 -2.76", "N -3.70 0.01 -2.66"]}}, "states_in_HSE06+D3(BJ)": {"flat": {"moment_of_the_cell_muB": 0.0, "highest_filled_and_lowest_empty_level_on_the_mesh_from_the_vacuum_eV": [-4.06, -1.9]}, "heaped": {"moment_of_the_cell_muB": 0.0, "highest_filled_and_lowest_empty_level_on_the_mesh_from_the_vacuum_eV": [-4.26, -1.63]}, "clean slab": {"band_edges_from_the_vacuum_on_a_2x2_mesh_through_Gamma_eV": [-5.44, -0.76]}, "D3's_part_of_heaped_less_flat_which_can_jump_with_coordination_eV": -0.08}, "lone_adatom": {"binding_against_the_free_atom_eV": {"r²SCAN+rVV10": 1.27, "PBEsol": 1.14, "rev-vdW-DF2": 1.03, "HSE06+D3(BJ)": 0.99}, "in_r²SCAN+rVV10": {"each_atom's_nearest_in_the_slab_ang": ["N 1.97"], "heights_over_the_clean_slab's_highest_atom_but_H_ang": [0.58], "largest_move_of_a_slab_atom_but_H_ang": 0.31, "bader_charge_e": -0.07, "atoms'_Hirshfeld_moments_muB": [0.7], "moment_of_the_cell_muB": 1.0, "highest_filled_and_lowest_empty_level_on_the_mesh_from_the_vacuum_eV": [-3.38, -1.89]}}, "free_atom's_unpaired_electrons": {"r²SCAN+rVV10": 1.0, "PBEsol": 1.0, "rev-vdW-DF2": 1.0, "HSE06+D3(BJ)": 1.0}, "bulk_metal_cohesive_energy_eV": {"r²SCAN+rVV10": 4.14, "PBEsol": 4.08, "rev-vdW-DF2": 3.6}, "clean_slab_in_r²SCAN+rVV10": {"band_edges_from_the_vacuum_on_a_2x2_mesh_through_Gamma_eV": [-4.8, -0.71]}, "other_runs": "Those of the lone adatom, the clean slab and the other references are in this pair's record of two atoms, and each smaller cluster's in its own.", "notes_on_the_results": {"doubts": ["Under the lone adatom, a slab atom over 4.5 Å away moved by 1.2 Å, so its energy may include a change of the surface itself.", "Under the flat cluster of 3, a slab atom over 4.5 Å away moved by 1.1 Å, so its energy may include a change of the surface itself.", "Under the flat cluster, a slab atom over 4.5 Å away moved by 1.2 Å, so its energy may include a change of the surface itself.", "Under the heaped cluster, a slab atom over 4.5 Å away moved by 1.2 Å, so its energy may include a change of the surface itself.", "An atom of the heaped cluster lies 0.7 Å below the slab's highest atom but H, and so in the surface or a hollow of it."]}, "run_times": ["relaxations with a learned potential, and not DFT, 5 runs (124 atoms): 1 to 35 s each on one shared H100.", "search for a cluster's structures on the learned potential PET-MAD-S v1.6.0 (124 atoms): 1,046 s on 8 vCPUs (AMD EPYC).", "search for a cluster's structures on the learned potential PET-OMat-S v1.0.0 (124 atoms): 571 s on 8 vCPUs (Intel Xeon).", "r²SCAN+rVV10 points of a first look at a cluster, in the DFT code, 7 runs (124 atoms): 77 to 150 s each on 8 vCPUs (AMD EPYC, Intel Xeon).", "r²SCAN+rVV10 points of a first look at a cluster (first steps chosen on PET-MAD-S v1.6.0, corrected to them), in the DFT code, 5 runs (124 atoms): 90 to 204 s each on 8 vCPUs (AMD EPYC, Intel Xeon).", "r²SCAN+rVV10 points of a first look at a cluster (first steps chosen on PET-OMat-S v1.0.0, corrected to them), in the DFT code, 6 runs (124 atoms): 100 to 184 s each on 8 vCPUs (AMD EPYC, Intel Xeon).", "r²SCAN+rVV10 points that relax a cluster, in the DFT code, 4 runs (124 atoms): 53 to 61 s each on 8 vCPUs (AMD EPYC).", "r²SCAN+rVV10 points that relax a cluster (first steps chosen on PET-OMat-S v1.0.0, corrected to them), in the DFT code, 2 runs (124 atoms): 45 to 153 s each on 8 vCPUs (AMD EPYC, Intel Xeon).", "r²SCAN+rVV10 points that relax a cluster (first steps chosen on PET-MAD-S v1.6.0, corrected to them), in the DFT code, 2 runs (124 atoms): 50 to 129 s each on 8 vCPUs (AMD EPYC, Intel Xeon).", "r²SCAN+rVV10 points that relax a cluster, with the search for lower states, in the DFT code, 2 runs (124 atoms): 413 to 472 s each on 16 vCPUs (AMD EPYC, Intel Xeon).", "r²SCAN+rVV10 points that relax a cluster, with the search for lower states (first steps chosen on PET-OMat-S v1.0.0, corrected to them), in the DFT code, 2 runs (124 atoms): 281 to 1,072 s each on 16 vCPUs (AMD EPYC, Intel Xeon).", "PBEsol points that relax a cluster, with the search for lower states, in the DFT code (124 atoms): 246 s on 16 vCPUs (Intel Xeon).", "rev-vdW-DF2 points that relax a cluster, with the search for lower states, in the DFT code (124 atoms): 174 s on 16 vCPUs (AMD EPYC).", "HSE06+D3(BJ) single point of a cluster on its slab, with the search for lower states, in the DFT code, 2 runs (124 atoms): 43 to 46 s each on one H200.", "r²SCAN+rVV10 single points of a cluster lifted off its slab, with the search for lower states, in the DFT code, 2 runs (4 atoms): 46 to 195 s each on 8 vCPUs (AMD EPYC, Intel Xeon).", "PBEsol points that relax a cluster, with the search for lower states (first steps chosen on PET-OMat-S v1.0.0, corrected to them), in the DFT code (124 atoms): 155 s on 16 vCPUs (Intel Xeon).", "rev-vdW-DF2 points that relax a cluster, with the search for lower states (first steps chosen on PET-OMat-S v1.0.0, corrected to them), in the DFT code (124 atoms): 181 s on 16 vCPUs (Intel Xeon)."]}